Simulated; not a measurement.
{"material": "CuBe", "structure_type": "space group Pm-3m", "space_group": "Pm-3m (221)", "method": "Plane-wave PAW DFT, on a perfect, fully ordered crystal. r²SCAN, PBEsol and RPBE each relaxed it at 0 K within its space group, and searched its primitive cell for a lower electronic or magnetic state. Each keeps its own lattice. The main method is r²SCAN, whose lattice and moments any further method takes, with no such search. Spin–orbit coupling is left out unless it's named. The values are thermal means at 295 K over the interpolated bands' Fermi surface, of both spins. ρλ is the resistivity times the mean free path if every state has the same path, and at equal specularity and reflection a lower one usually means that walls and grain boundaries cost less. Its mean is that of the mean conductivity. The ballistic conductance is per area of the named plane. Sheets are counted in the double-zone scheme where the space group sticks bands together. These values have no lab check of their own.", "conventional_cell_by_method": {"r²SCAN": {"a_A": 2.6728}, "PBEsol": {"a_A": 2.6633}, "RPBE": {"a_A": 2.7197}}, "primitive_cell_in_r²SCAN": {"vectors_A": [[2.6728, 0.0, 0.0], [0.0, 2.6728, 0.0], [0.0, 0.0, 2.6728]], "fractional_sites": [["Cu", 0.0, 0.0, 0.0], ["Be", 0.5, 0.5, 0.5]]}, "by_method": {"r²SCAN": {"rho_lambda_1e-16_ohm_m2": 6.35, "ballistic_conductance_1e15_S_m2": {"(001)": 1.14, "(110)": 1.16, "(111)": 1.23, "mean over all planes": 1.18}, "area_of_both_spins_per_A2": 48.1, "mean_speed_1e5_m_s": 12.3, "states_per_eV_and_atom": 0.233}, "PBEsol": {"rho_lambda_1e-16_ohm_m2": 6.32, "ballistic_conductance_1e15_S_m2": {"(001)": 1.15, "(110)": 1.17, "(111)": 1.23, "mean over all planes": 1.19}, "area_of_both_spins_per_A2": 48.4, "mean_speed_1e5_m_s": 11.7, "states_per_eV_and_atom": 0.244}, "RPBE": {"rho_lambda_1e-16_ohm_m2": 6.56, "ballistic_conductance_1e15_S_m2": {"(001)": 1.11, "(110)": 1.12, "(111)": 1.19, "mean over all planes": 1.14}, "area_of_both_spins_per_A2": 46.6, "mean_speed_1e5_m_s": 11.5, "states_per_eV_and_atom": 0.253}, "r²SCAN with spin–orbit coupling": {"rho_lambda_1e-16_ohm_m2": 6.35, "ballistic_conductance_1e15_S_m2": {"(001)": 1.14, "(110)": 1.16, "(111)": 1.23, "mean over all planes": 1.18}, "area_of_both_spins_per_A2": 48.1, "mean_speed_1e5_m_s": 12.3, "states_per_eV_and_atom": 0.234}, "LAK": {"rho_lambda_1e-16_ohm_m2": 6.35, "ballistic_conductance_1e15_S_m2": {"(001)": 1.14, "(110)": 1.16, "(111)": 1.22, "mean over all planes": 1.18}, "area_of_both_spins_per_A2": 48.1, "mean_speed_1e5_m_s": 12.2, "states_per_eV_and_atom": 0.235}, "TASK": {"rho_lambda_1e-16_ohm_m2": 6.34, "ballistic_conductance_1e15_S_m2": {"(001)": 1.14, "(110)": 1.16, "(111)": 1.23, "mean over all planes": 1.18}, "area_of_both_spins_per_A2": 48.2, "mean_speed_1e5_m_s": 13.3, "states_per_eV_and_atom": 0.216}, "HSE06": {"rho_lambda_1e-16_ohm_m2": 6.34, "ballistic_conductance_1e15_S_m2": {"(001)": 1.15, "(110)": 1.16, "(111)": 1.23, "mean over all planes": 1.18}, "area_of_both_spins_per_A2": 48.2, "mean_speed_1e5_m_s": 14.3, "states_per_eV_and_atom": 0.2}}, "mean_rho_lambda": {"range_across_methods_as_percent_of_their_mean": 3.8, "over_copper's_in_the_same_functional": {"r²SCAN": 0.966, "PBEsol": 0.969, "RPBE": 0.948, "r²SCAN with spin–orbit coupling": 0.964, "LAK": 0.964, "TASK": 0.965, "HSE06": 0.963}}, "sheets_in_r²SCAN_at_0_K_with_at_least_1_percent_of_the_area": [{"copies": 1, "form": "open", "percent_of_the_area": 86.0, "mean_speed_1e5_m_s": 12.0}, {"copies": 1, "form": "closed, around holes", "percent_of_the_area": 14.0, "mean_speed_1e5_m_s": 14.1}], "percent_of_the_projected_states_within_0.1_eV_of_the_Fermi_level_in_r²SCAN": {"Cu s": 14, "Cu p": 19, "Cu d": 22, "Be s": 14, "Be p": 32}, "run_times": ["r²SCAN relaxation of the crystal, with a search for lower electronic states, in the DFT code (2 atoms): 15 s on 32 vCPUs (Intel Xeon).", "PBEsol relaxation of the crystal, with a search for lower electronic states, in the DFT code (2 atoms): 10 s on 32 vCPUs (AMD EPYC).", "RPBE relaxation of the crystal, with a search for lower electronic states, in the DFT code (2 atoms): 22 s on 32 vCPUs (AMD EPYC).", "r²SCAN Fermi surface, in the DFT code (2 atoms): 6 s on 16 vCPUs (Intel Xeon 6975P-C).", "PBEsol Fermi surface, in the DFT code (2 atoms): 3 s on 16 vCPUs (AMD EPYC 9R45).", "RPBE Fermi surface, in the DFT code (2 atoms): 4 s on 16 vCPUs (Intel Xeon 6975P-C).", "r²SCAN with spin–orbit coupling Fermi surface, in the DFT code (2 atoms): 9 s on 16 vCPUs (AMD EPYC).", "LAK Fermi surface, in the DFT code (2 atoms): 13 s on 16 vCPUs (Intel Xeon 6975P-C).", "TASK Fermi surface, in the DFT code (2 atoms): 6 s on 16 vCPUs (Intel Xeon 6975P-C).", "HSE06 Fermi surface, in the DFT code (2 atoms): 8 s on 16 vCPUs (Intel Xeon 6975P-C)."]}